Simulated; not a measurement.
{"formula": "Y4IrInGe4", "space_group": "C2/m", "property": "plasma frequency and Fermi velocity", "method": {"name": "r²SCAN", "program": "The DFT code and BoltzTraP2 26.3.1", "known_error": "In our tests on 28 metals, its plasma frequencies missed the measured ones by 13% in the median and were mostly too high, most of all in the magnets Fe and FeSn, at 1.7 and 2.6 times the measured."}, "notes": ["BoltzTraP2 interpolated the bands from 2800 irreducible k-points. The sums over the Fermi surface are at 300 K, without spin–orbit coupling. The plasma frequency is Drude's, unscreened. All electrons are taken to have one mean free path λ, which isn't calculated. Correlations that make electrons heavier are left out."], "values": {"plasma_frequency_eV": 1.71, "rms_fermi_velocity_1e5_m_per_s": 3.02, "resistivity_times_mean_free_path_1e-16_ohm_m2": 55.1, "lowest_plasma_frequency_eV": 1.22, "highest_plasma_frequency_eV": 2.24, "resistivity_times_mean_free_path_along_best_axis_1e-16_ohm_m2": 35.1, "resistivity_times_mean_free_path_along_worst_axis_1e-16_ohm_m2": 93.2}, "structure": {"cell": {"a": 20.257, "b": 4.258, "c": 10.3, "beta": 104.82}, "sites": [["Y", "4i", 0.2784, 0, 0.1569], ["Y", "4i", 0.3719, 0, 0.5064], ["Y", "4i", 0.3725, 0, 0.8592], ["Y", "4i", 0.4576, 0, 0.2254], ["Ir", "4i", 0.241, 0, 0.607], ["In", "2a", 0, 0, 0], ["In", "2c", 0, 0, 0.5], ["Ge", "4i", 0.0623, 0, 0.2818], ["Ge", "4i", 0.1333, 0, 0.6906], ["Ge", "4i", 0.1462, 0, 0.9539], ["Ge", "4i", 0.1954, 0, 0.3514]], "relaxed_in": "r²SCAN", "starting_structure": "a guess, made by putting other elements into another crystal's structure, and relaxing or resizing it with learned potentials"}, "ground_state": {"method": "r²SCAN", "program": "dft", "energy_above_hull_meV_per_atom": 0, "magnetic_order": "none"}, "notes_on_the_results": {"notes": ["The plasma frequency is 2.24 eV along b, 1.50 at 7° from the normal to the bc plane and 1.22 at 7° from c, with a root mean square of 1.71. On their own k-mesh, these sums have 0.26 states per eV and atom at the Fermi level.", "The resistivity times λ is 35.1 × 10⁻¹⁶ Ω m² along b, 65.9 at 6° from a and 93.2 at 6° from the normal to the ab plane, with a harmonic mean of 55.1."]}, "run_times": {"this_property": ["r²SCAN single point with band energies, 11 runs (20 atoms, 108 k-points): from 19 s (bands at 60 k-points) to 3.1 min (bands at 1,077 k-points) on 16 vCPUs, summing to 18 min.", "BoltzTraP2, band interpolation and Boltzmann transport, 5 runs (20 atoms): from 2 s (7 bands, 148 irreducible k-points) to 44 s (7 bands, 2,800 irreducible k-points) on 4 vCPUs, summing to 59 s.", "Together these used 5.0 vCPU-hours."]}}